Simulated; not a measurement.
{"film": "amorphous In–Zn oxide (In:Zn = 1:2)", "defect": "one added O", "series": "Added O atoms in amorphous In–Zn oxide (In:Zn = 1:2), from site to site", "method": "Plane-wave PAW DFT in our DFT code, at the one k-point (¼, ¼, ¼) and at the film's own fixed lattice. r²SCAN found the structures, with the middle of a smooth cutoff at 330 eV in the searches and then at 540 eV. HSE06, DD-PBE0 and HISS are single points at those structures, at 510 eV. DD-PBE0 has 1/ε∞ = 0.249 of exact exchange, by the film's calculated ε∞, and HISS is a double range-separated hybrid. An even number of electrons was relaxed without spin, and then tested for a lower magnetic state in r²SCAN, but in the hybrids only at a peroxide's saddles with a narrow gap. \"HSE06, relaxed\" is no single point, but has each structure converged again in HSE06. At each charge DFT relaxed starting structures about the site. Where a first round of those gave a form of the wanted sort, with an even number of electrons, a learned potential proposed more. The lowest form of that sort was taken, which needn't be the lowest in the cell. Where hops were searched, it then settled, step by step, into any lower minimum that it reaches with its charge kept, either over less than 0.2 eV or, if that minimum is no hop away, by a way no higher than its lowest hop. The film wasn't annealed about it. At −2 the added O is an oxide ion like the rest, and is taken to be the one that is left over when all O are matched to the perfect film's sites by the least movement. At 0 two O are bonded, as a peroxide. The first starts lay within about 3.5 Å of the chosen O, and were followed wherever they relaxed to. The charge −1, which has one hole within 4.2 Å of the added O, was searched from their forms. A single hole counts as trapped if two atoms have at least 0.45 of its spin in r²SCAN, by Hirshfeld's moments. r²SCAN tends to spread a hole, and to distort the film too little about it. It may find none where a hybrid would, and the hybrids' single points may bind one too weakly. That, or a missed form, would make the correlation energy U too low. So a hole was also relaxed in HSE06 directly, with the metals pushed back from one O near the defect, and the spin set there. It began from r²SCAN's lowest minimum, or from the form with no hole, and r²SCAN's starts may include its result. In \"HSE06, relaxed\", levels and comparisons between sites take the lower of the two forms, unless that hole went over 4.2 Å away. Where it's over 0.1 eV the lower, those comparisons leave out the other methods' values that involve this charge, as a film's means always do. They leave out those values in every method where HSE06's hole didn't stay at the defect, and r²SCAN's lies over 0.2 eV above one that spread or went elsewhere. A hop moves the defect by over 1.5 Å, or changes which anions are bonded to each other. It keeps its charge all the way, and in r²SCAN has a barrier back of at least 0.15 eV. Ways on which the charge leaves for a band weren't aimed at, and don't count. An oxide ion often moves by pushing on the next, so any O within 3 Å of it may make that move. But where the spare's own place moves no more than 1.5 Å, it's called a rearrangement, and isn't ranked among the ion's hops. A peroxide's paths were searched without spin, so a lower one on which its two holes part would be missed. A hop's barrier is r²SCAN's highest saddle over the start, with no zero-point energy or correction for images. Where it has several, those within 0.1 eV of that one were tested too, and some lower ones, as where its prefactor is large. So was every saddle at which a peroxide's bond is over 1.6 Å long, or shared with a third O, as the hybrids raise those. Its rate adds the waiting time over any of them that lengthens the wait by a quarter or more in some method. An untested one may still be the slowest. A rate is along that one way, and counts no time in any minimum but the start. A hop's end may fall further. A single hop may be undone, so these aren't the activation energies of diffusion. Climbing-image nudged elastic bands (NEBs) ran towards the likeliest neighbouring minima. A saddle was sought at each hump, and any that converged was relaxed down both sides, until saddles, or NEBs with no hump, joined the two ends, or a few rounds had run. The lowest hops found are given, with each sort of end in turn. Rates are from harmonic transition-state theory with quantum modes and no thermal expansion, times Skodje and Truhlar's tunnelling factor for a parabolic barrier. A prefactor is one saddle's rate divided by exp(−barrier/kT), so it includes the zero-point energy, which the barrier leaves out. Every method's rate has r²SCAN's prefactor, in which any other mode within 15 cm⁻¹ of zero counts as 15. The modes are the whole cell's, at the lower cutoff. Structures and charges are r²SCAN's. A way that was still unjoined after a few rounds of NEBs was dropped, unless those put it under every joined hop, in which case more were run. In, Ga and Zn count as bonded to O, F or N within 2.65, 2.35 and 2.5 Å, and to Cl within 0.35 more. Two anions are bonded within 2.1 Å, or 2.3 with Cl. A metal's count of O leaves out an added O₂. Its bond to O is broken or made if it passes that length by 0.15 Å on both sides.", "film's_making": "The film is modelled by 7 cubic, periodic and stoichiometric cells of 156 atoms, with no surface and no hydrogen of their own. A learned potential cooled each from a melt, at 10 K/ps from 1,900 to 700 K, at no pressure. 1 more of this film's cells was dropped for beginning to crystallise. r²SCAN relaxed the cells to zero pressure, though a cube keeps a shear stress of about 1 GPa, and aged them: it put a vacancy (neutral, and +2) or a proton at each O, or a hydride beside each metal atom, relaxed, undid that and relaxed again, and kept any form that was over 0.04 eV lower with no O–O or metal–metal bond. A wider search can still find lower ones. A sputtered or ALD film isn't made so, and its structure may differ.", "known_errors": "At 14 sites of seven such defects in two compositions, r²SCAN's search was repeated with about twice the starts and paths. Two, of F and Cl in an O's place, found lower starts and hadn't ended. Of the others' 14 lowest barriers, eight stayed within 0.05 eV, and six fell, by 3 to 23%, so a lower hop is often missed. Converged again in cells four times as large, in r²SCAN at the lower cutoff, 13 barriers moved by 0.06 eV (root mean square; 4% of their mean), and one of them by about 20%. Another, which moves 26 atoms, didn't converge there. At the same structures, 94 r²SCAN barriers, none of them O₂'s, differed in VASP by 0.05 eV (root mean square; 4% of their mean), and the oxide ion's by 9%. Against the RPA at the same structures, 131 barriers of F, Cl, N₂ and the oxide ion differed by 8% in r²SCAN, 4% in HSE06, 5% in DD-PBE0 and 14% in HISS (root mean squares, over their mean of 1.3 eV). But 31 of a peroxide were on average 5% under the RPA's in r²SCAN, and 28% over it in HSE06, 33% in DD-PBE0 and 55% in HISS. These defects' prefactors weren't tested, and nor was the harmonic approximation.", "lab_check": "We know of no measured barrier or rate that is surely this defect's, so these values are unchecked.", "cell": {"atoms": "In24 Zn48 O84", "side_Å": 12.61, "film's_density_g/cm³": 6.17}, "site": "cell 6, site 130, an O that was chosen at random, apart from its cell's others", "charges": [{"charge": "−2", "start": {"it_is": "an oxide ion", "its_anions": [{"atom": "O", "its_metals_(and_how_many_O_each_has)": "Zn at 1.93 Å (4 O), In at 2.12 Å (5 O), In at 2.21 Å (6 O)", "Bader_charge_e": -1.28}]}, "other_charges'_lowest_forms,_with_electrons_at_the_conduction_edge": {"0": {"away_Å": 4.3, "over_this_start,_with_that_move_but_no_barrier_eV": {"r²SCAN": 1.92, "HSE06": 2.28, "DD-PBE0": 2.89, "HISS": 3.27, "HSE06, relaxed": 2.31}}, "−1": {"away_Å": 0.2, "over_this_start,_with_that_move_but_no_barrier_eV": {"HSE06, relaxed": 1.41}}}, "search": "22 relaxations at neighbouring places, 19 NEBs and 17 saddles, some of which may be the same", "hops": [{"hop": "the spare oxide ion moves on", "the_spare's_place_moves,_whichever_O_takes_it,_by_Å": 4.09, "saddles_on_the_way": 3, "film's_change": {"furthest_move": "O by 1.94 Å", "move_over_0.5_Å": "7 O, 3 Zn and 1 In", "bonds_broken": "3 In–O and 2 Zn–O", "bonds_made": "2 In–O and 5 Zn–O"}, "saddle": {"its_unstable_mode_moves_most": "O", "moving_O's_metals": "Zn at 1.89 Å (4 O), In at 2.13 Å (6 O), In at 2.61 Å (7 O)", "atoms_within_3.5_Å_of_the_moving_O_xyz": "O 0.00 0.00 0.00; Zn 0.77 0.39 1.69; In 0.14 0.87 -1.94; In 2.27 -1.05 -0.75; O 2.29 1.03 -1.29; O 1.92 -1.41 1.54; O -1.56 -0.36 -2.46; O -0.38 2.78 -1.03; In -2.06 2.22 0.00; O 1.09 -0.91 -2.79; O -0.49 0.55 3.20; Zn -0.43 -2.08 -2.57; Zn 2.59 2.24 0.13; O 1.97 2.01 2.02", "imaginary_wavenumber_cm⁻¹": 164}, "end": {"it_is": "an oxide ion", "its_anions": [{"atom": "O", "its_metals_(and_how_many_O_each_has)": "Zn at 1.94 Å (4 O), Zn at 2.06 Å (5 O), Zn at 2.08 Å (5 O), Zn at 2.28 Å (6 O), In at 2.52 Å (6 O)", "Bader_charge_e": -1.31}]}, "end_over_the_start_eV": {"r²SCAN": 0.39, "HSE06": 0.39, "DD-PBE0": 0.39, "HISS": 0.39, "HSE06, relaxed": 0.38}, "barrier_eV": {"r²SCAN": 0.74, "HSE06": 0.78, "DD-PBE0": 0.78, "HISS": 0.82, "HSE06, relaxed": 0.78}, "barrier's_range_across_methods": {"eV": 0.08, "percent_of_their_mean": 11}, "zero-point_change_eV": -0.01, "rates": {"100 °C": {"prefactor_THz": 8.2, "log10_of_the_rate_per_second": {"r²SCAN": 2.9, "HSE06": 2.4, "DD-PBE0": 2.4, "HISS": 1.8, "HSE06, relaxed": 2.4}, "range_in_decades": 1.1}, "250 °C": {"prefactor_THz": 8.3, "log10_of_the_rate_per_second": {"r²SCAN": 5.8, "HSE06": 5.4, "DD-PBE0": 5.4, "HISS": 5.0, "HSE06, relaxed": 5.4}, "range_in_decades": 0.8}, "400 °C": {"prefactor_THz": 8.3, "log10_of_the_rate_per_second": {"r²SCAN": 7.4, "HSE06": 7.1, "DD-PBE0": 7.1, "HISS": 6.7, "HSE06, relaxed": 7.1}, "range_in_decades": 0.6}}}, {"hop": "the spare oxide ion moves on", "the_spare's_place_moves,_whichever_O_takes_it,_by_Å": 1.74, "saddles_on_the_way": 1, "film's_change": {"furthest_move": "O by 1.74 Å", "move_over_0.5_Å": "4 O and 2 Zn", "bonds_broken": "2 In–O and 2 Zn–O", "bonds_made": "2 In–O and 4 Zn–O"}, "saddle": {"its_unstable_mode_moves_most": "O", "moving_O's_metals": "In at 2.11 Å (5 O), In at 2.19 Å (6 O), In at 2.47 Å (5 O)", "atoms_within_3.5_Å_of_the_moving_O_xyz": "O 0.00 0.00 0.00; In -0.51 2.02 -0.36; In -0.53 -0.80 1.97; In -1.53 -0.75 -1.79; Zn 2.37 0.27 1.36; O 0.98 0.52 2.65; O -1.70 -2.32 -0.48; O -1.66 2.03 1.37; O 0.15 -0.40 -2.99; O -1.98 1.37 -1.87; O 0.31 -2.68 1.55; O 1.15 2.58 -1.50; In 1.70 0.92 -2.67", "imaginary_wavenumber_cm⁻¹": 99}, "end": {"it_is": "an oxide ion", "its_anions": [{"atom": "O", "its_metals_(and_how_many_O_each_has)": "In at 2.10 Å (5 O), In at 2.15 Å (6 O), In at 2.20 Å (6 O)", "Bader_charge_e": -1.29}]}, "end_over_the_start_eV": {"r²SCAN": 0.61, "HSE06": 0.62, "DD-PBE0": 0.61, "HISS": 0.64, "HSE06, relaxed": 0.61}, "barrier_eV": {"r²SCAN": 0.84, "HSE06": 0.84, "DD-PBE0": 0.84, "HISS": 0.88, "HSE06, relaxed": 0.84}, "barrier's_range_across_methods": {"eV": 0.05, "percent_of_their_mean": 6}, "zero-point_change_eV": -0.01, "rates": {"100 °C": {"prefactor_THz": 87.0, "log10_of_the_rate_per_second": {"r²SCAN": 2.6, "HSE06": 2.5, "DD-PBE0": 2.5, "HISS": 2.0, "HSE06, relaxed": 2.6}, "range_in_decades": 0.7}, "250 °C": {"prefactor_THz": 93.0, "log10_of_the_rate_per_second": {"r²SCAN": 5.9, "HSE06": 5.8, "DD-PBE0": 5.8, "HISS": 5.4, "HSE06, relaxed": 5.9}, "range_in_decades": 0.5}, "400 °C": {"prefactor_THz": 96.0, "log10_of_the_rate_per_second": {"r²SCAN": 7.7, "HSE06": 7.7, "DD-PBE0": 7.7, "HISS": 7.4, "HSE06, relaxed": 7.7}, "range_in_decades": 0.4}}}], "barriers_of_the_other_hops_that_were_found,_in_r²SCAN_at_the_lower_cutoff_eV": [1.15, 1.73, 2.03]}, {"charge": "0", "start": {"it_is": "a peroxide ion", "bonds": ["O–O at 1.485 Å"], "its_anions": [{"atom": "O", "its_metals_(and_how_many_O_each_has)": "Zn at 1.94 Å (4 O), In at 2.29 Å (6 O), In at 2.55 Å (6 O)", "Bader_charge_e": -0.72}, {"atom": "O", "its_metals_(and_how_many_O_each_has)": "Zn at 1.99 Å (4 O), In at 2.18 Å (5 O)", "Bader_charge_e": -0.68}]}, "other_charges'_lowest_forms,_with_electrons_at_the_conduction_edge": {"−1": {"away_Å": 4.3, "over_this_start,_with_that_move_but_no_barrier_eV": {"HSE06, relaxed": -0.9}}, "−2": {"away_Å": 4.3, "over_this_start,_with_that_move_but_no_barrier_eV": {"r²SCAN": -1.92, "HSE06": -2.28, "DD-PBE0": -2.89, "HISS": -3.27, "HSE06, relaxed": -2.31}}}, "search": "36 relaxations at neighbouring places, 14 NEBs and 20 saddles, some of which may be the same", "hops": [{"hop": "the O–O bond passes to another pair of O", "saddles_on_the_way": 1, "film's_change": {"furthest_move": "Zn by 1.38 Å", "move_over_0.5_Å": "2 Zn, 3 O and 1 In", "bonds_broken": "2 In–O and 2 Zn–O", "bonds_made": "2 In–O and 2 Zn–O"}, "saddle": {"its_unstable_mode_moves_most": "O", "bonds": ["O–O at 2.071 Å", "O–O at 2.052 Å"], "its_anions": [{"atom": "O", "its_metals_(and_how_many_O_each_has)": "Zn at 1.89 Å (4 O), In at 2.18 Å (6 O), In at 2.22 Å (6 O)", "Bader_charge_e": -1.01, "spin": 0.28}, {"atom": "O", "its_metals_(and_how_many_O_each_has)": "Zn at 1.96 Å (4 O), In at 2.19 Å (6 O), In at 2.29 Å (5 O)", "Bader_charge_e": -0.98, "spin": 0.33}, {"atom": "O", "its_metals_(and_how_many_O_each_has)": "Zn at 2.01 Å (4 O), Zn at 2.10 Å (4 O), In at 2.15 Å (6 O)", "Bader_charge_e": -0.79}], "moving_O's_metals": "Zn at 2.01 Å (4 O), Zn at 2.10 Å (4 O), In at 2.15 Å (6 O)", "atoms_within_3.5_Å_of_the_moving_O_xyz": "O 0.00 0.00 0.00; Zn -0.39 1.71 0.98; O 0.70 -0.31 -1.90; O -1.66 0.33 1.19; Zn 1.37 -0.38 1.54; In -0.74 -1.73 -1.04; O -2.00 1.16 -1.75; O 1.10 1.47 2.28; Zn 2.54 -0.60 -1.31; O -0.43 -2.78 1.26; O 2.96 -0.97 0.67; In -3.25 0.25 -0.36; O -2.69 -1.89 -0.34; In -0.47 1.28 -3.06", "imaginary_wavenumber_cm⁻¹": 237}, "end": {"it_is": "a peroxide ion", "bonds": ["O–O at 1.509 Å"], "its_anions": [{"atom": "O", "its_metals_(and_how_many_O_each_has)": "Zn at 2.06 Å (5 O), In at 2.24 Å (5 O)", "Bader_charge_e": -0.68}, {"atom": "O", "its_metals_(and_how_many_O_each_has)": "Zn at 2.11 Å (4 O), In at 2.12 Å (5 O), Zn at 2.22 Å (5 O)", "Bader_charge_e": -0.75}]}, "end_over_the_start_eV": {"r²SCAN": 0.13, "HSE06": 0.17, "DD-PBE0": 0.17, "HISS": 0.13, "HSE06, relaxed": 0.18}, "barrier_eV": {"r²SCAN": 0.78, "HSE06": 1.24, "DD-PBE0": 1.25, "HISS": 1.48, "HSE06, relaxed": 1.19}, "barrier's_range_across_methods": {"eV": 0.7, "percent_of_their_mean": 59}, "zero-point_change_eV": -0.04, "rates": {"100 °C": {"prefactor_THz": 15.0, "log10_of_the_rate_per_second": {"r²SCAN": 2.6, "HSE06": -3.5, "DD-PBE0": -3.7, "HISS": -6.8, "HSE06, relaxed": -2.8}, "range_in_decades": 9.4}, "250 °C": {"prefactor_THz": 13.0, "log10_of_the_rate_per_second": {"r²SCAN": 5.6, "HSE06": 1.2, "DD-PBE0": 1.1, "HISS": -1.1, "HSE06, relaxed": 1.7}, "range_in_decades": 6.7}, "400 °C": {"prefactor_THz": 12.0, "log10_of_the_rate_per_second": {"r²SCAN": 7.2, "HSE06": 3.8, "DD-PBE0": 3.7, "HISS": 2.0, "HSE06, relaxed": 4.2}, "range_in_decades": 5.2}}, "notes": ["At the saddle, in r²SCAN, HSE06, DD-PBE0, HISS and relaxed HSE06, it's at least partly spin-polarised, though the structure was found without spin."]}], "barriers_of_the_other_hops_that_were_found,_in_r²SCAN_at_the_lower_cutoff_eV": [1.21, 1.43, 1.62], "notes": ["r²SCAN's search found a way at about 0.79 eV on which its charge or spin doesn't stay in place, and which isn't counted.", "In r²SCAN, HSE06, DD-PBE0, HISS and relaxed HSE06, another charge's lowest form lies under the top of every hop that was found, so it may sooner change its charge in a film that has free electrons. Doing so in place may take more."]}], "note_on_the_runs": "A run of rough relaxations has up to four, with the time of all and the steps of the longest.", "run_times": ["rough r²SCAN relaxations of a search, in our DFT code, 15 runs (157 atoms): 360 to 4,827 s each on 4 vCPUs (AMD EPYC, AMD EPYC 9755, Intel Xeon).", "rough r²SCAN bands, with their saddles and descents, in our DFT code, 33 runs (157 atoms): 119 to 7,587 s each on 4 vCPUs (AMD EPYC, AMD EPYC 9755, Intel Xeon).", "r²SCAN saddle search and single point, in our DFT code, 3 runs (157 atoms): 309 to 660 s each on 8 vCPUs (AMD EPYC 9755, Intel Xeon 6975P-C).", "single points in HSE06, DD-PBE0, HISS, with the search for lower states, in our DFT code, 6 runs (157 atoms): 37 to 126 s each on one H100.", "HSE06 saddle search and single point, in our DFT code, 3 runs (157 atoms): 25 to 136 s each on one H100.", "r²SCAN relaxation and single point, in our DFT code, 3 runs (157 atoms): 175 to 392 s each on 8 vCPUs (AMD EPYC 9755, Intel Xeon, Intel Xeon 6975P-C).", "HSE06 relaxation and single point, in our DFT code, 3 runs (157 atoms): 24 to 28 s each on one H100.", "the whole cell's rough r²SCAN force constants, by finite differences, in our DFT code, 5 runs (157 atoms): 147 to 172 s each on one H100."]}